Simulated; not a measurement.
{"series": "Diffusion of H along the Σ7 (321)[-111] symmetric tilt boundary of metals", "what_changes": "the host", "about": "These values are gathered from the members' own records, and the series may have further members that aren't given here. A pair of members is compared in the methods that have both. The methods disagree on it if two put it in opposite orders, each by more than any stated margin, and it's otherwise too close to tell if one is within that margin. Signs are counted likewise. A percentage is null where the mean size is within the margin. Agreement between methods doesn't show that they're right.", "quantities": [{"quantity": "activation energy in the easiest direction, in eV", "methods_and_checks": ["r²SCAN forms and saddles in the DFT code, from a learned potential's search, with the other methods as single points on those structures, scaled to their own lattices. They're at 0 K, with one defect in a small periodic cell. Each activation energy counts from the lowest state in its own cell, so a boundary that binds the mover can have a higher one than the crystal and still carry more. H, B, C, N and O were made to travel only as interstitials. This sort missed its lab check, of activation energies in metals. Differences between guests in one metal were off by 0.41 eV, or 148% of their measured size. Differences between metals' self-diffusion were off by 0.50 eV, or 54% of their measured size. Most guests' measurements are of the triple product, which includes segregation, and were compared with the route's top over the guest in the perfect crystal. The median of three of our higher-energy boundaries stood for a polycrystal. Each was taken in its easiest direction, though a real polycrystal needs the harder ones too."], "members": [{"member": "Al (fcc)", "r²SCAN": 0.36, "PBEsol": 0.27, "RPBE": 0.3}, {"member": "Cu (fcc)", "r²SCAN": 0.2, "PBEsol": 0.15, "RPBE": 0.17}, {"member": "Mo (bcc)", "r²SCAN": 0.18, "PBEsol": 0.19, "RPBE": 0.17}, {"member": "Rh (fcc)", "r²SCAN": 0.14, "PBEsol": 0.18, "RPBE": 0.13}, {"member": "W (bcc)", "r²SCAN": 0.19, "PBEsol": 0.2, "RPBE": 0.18}, {"member": "Ir (fcc)", "r²SCAN": 0.21, "PBEsol": 0.25, "RPBE": 0.21}, {"member": "Au (fcc)", "r²SCAN": 0.24, "PBEsol": 0.22, "RPBE": 0.22}], "agreement": {"margin": 0.05, "all methods": {"on_each_member's_sign": {"agree": 7, "disagree": 0}, "on_each_pair's_order": {"agree": 5, "disagree": 0, "too_close_to_tell": 16}}, "PBEsol against r²SCAN": {"on_each_member's_sign": {"agree": 7, "disagree": 0}, "on_each_pair's_order": {"agree": 5, "disagree": 0, "too_close_to_tell": 16}, "mean_difference": -0.00857, "mean_absolute_difference_as_percent_of_the_mean_size": 17.1, "mean_absolute_difference_in_changes_between_members_as_percent_of_their_mean_size": 75.0}, "RPBE against r²SCAN": {"on_each_member's_sign": {"agree": 7, "disagree": 0}, "on_each_pair's_order": {"agree": 8, "disagree": 0, "too_close_to_tell": 13}, "mean_difference": -0.02, "mean_absolute_difference_as_percent_of_the_mean_size": 9.2, "mean_absolute_difference_in_changes_between_members_as_percent_of_their_mean_size": 28.8}}}, {"quantity": "segregation energy of the lowest state, in eV (negative where it's bound)", "methods_and_checks": ["r²SCAN forms and saddles in the DFT code, from a learned potential's search, with the other methods as single points on those structures, scaled to their own lattices. They're at 0 K, with one defect in a small periodic cell. Each activation energy counts from the lowest state in its own cell, so a boundary that binds the mover can have a higher one than the crystal and still carry more. H, B, C, N and O were made to travel only as interstitials. This sort missed its lab check, of activation energies in metals. Differences between guests in one metal were off by 0.41 eV, or 148% of their measured size. Differences between metals' self-diffusion were off by 0.50 eV, or 54% of their measured size. Most guests' measurements are of the triple product, which includes segregation, and were compared with the route's top over the guest in the perfect crystal. The median of three of our higher-energy boundaries stood for a polycrystal. Each was taken in its easiest direction, though a real polycrystal needs the harder ones too."], "members": [{"member": "Al (fcc)", "r²SCAN": -0.45, "PBEsol": -0.31, "RPBE": -0.34}, {"member": "Cu (fcc)", "r²SCAN": -0.16, "PBEsol": -0.15, "RPBE": -0.12}, {"member": "Mo (bcc)", "r²SCAN": -0.8, "PBEsol": -0.82, "RPBE": -0.76}, {"member": "Rh (fcc)", "r²SCAN": -0.27, "PBEsol": -0.26, "RPBE": -0.21}, {"member": "W (bcc)", "r²SCAN": -1.01, "PBEsol": -1.02, "RPBE": -0.96}, {"member": "Ir (fcc)", "r²SCAN": -0.75, "PBEsol": -0.71, "RPBE": -0.68}, {"member": "Au (fcc)", "r²SCAN": -0.38, "PBEsol": -0.38, "RPBE": -0.35}], "agreement": {"margin": 0.05, "all methods": {"on_each_member's_sign": {"agree": 7, "disagree": 0}, "on_each_pair's_order": {"agree": 18, "disagree": 1, "too_close_to_tell": 2}}, "PBEsol against r²SCAN": {"on_each_member's_sign": {"agree": 7, "disagree": 0}, "on_each_pair's_order": {"agree": 18, "disagree": 1, "too_close_to_tell": 2}, "mean_difference": 0.0243, "mean_absolute_difference_as_percent_of_the_mean_size": 6.0, "mean_absolute_difference_in_changes_between_members_as_percent_of_their_mean_size": 14.8}, "RPBE against r²SCAN": {"on_each_member's_sign": {"agree": 7, "disagree": 0}, "on_each_pair's_order": {"agree": 19, "disagree": 0, "too_close_to_tell": 2}, "mean_difference": 0.0571, "mean_absolute_difference_as_percent_of_the_mean_size": 10.5, "mean_absolute_difference_in_changes_between_members_as_percent_of_their_mean_size": 8.0}}}, {"quantity": "activation energy in the easiest direction less the perfect crystal's, in eV", "methods_and_checks": ["r²SCAN forms and saddles in the DFT code, from a learned potential's search, with the other methods as single points on those structures, scaled to their own lattices. They're at 0 K, with one defect in a small periodic cell. Each activation energy counts from the lowest state in its own cell, so a boundary that binds the mover can have a higher one than the crystal and still carry more. H, B, C, N and O were made to travel only as interstitials. This sort missed its lab check, of activation energies in metals. Differences between guests in one metal were off by 0.41 eV, or 148% of their measured size. Differences between metals' self-diffusion were off by 0.50 eV, or 54% of their measured size. Most guests' measurements are of the triple product, which includes segregation, and were compared with the route's top over the guest in the perfect crystal. The median of three of our higher-energy boundaries stood for a polycrystal. Each was taken in its easiest direction, though a real polycrystal needs the harder ones too."], "members": [{"member": "Al (fcc)", "r²SCAN": 0.14, "PBEsol": 0.1, "RPBE": 0.13}, {"member": "Cu (fcc)", "r²SCAN": -0.16, "PBEsol": -0.25, "RPBE": -0.14}, {"member": "Mo (bcc)", "r²SCAN": 0.0, "PBEsol": 0.02, "RPBE": 0.01}, {"member": "Rh (fcc)", "r²SCAN": -0.24, "PBEsol": -0.31, "RPBE": -0.25}, {"member": "W (bcc)", "r²SCAN": -0.02, "PBEsol": -0.01, "RPBE": -0.02}, {"member": "Ir (fcc)", "r²SCAN": -0.09, "PBEsol": -0.18, "RPBE": -0.1}, {"member": "Au (fcc)", "r²SCAN": 0.06, "PBEsol": 0.09, "RPBE": 0.08}], "agreement": {"margin": 0.05, "all methods": {"on_each_member's_sign": {"agree": 5, "disagree": 0, "too_close_to_tell": 2}, "on_each_pair's_order": {"agree": 18, "disagree": 0, "too_close_to_tell": 3}}, "PBEsol against r²SCAN": {"on_each_member's_sign": {"agree": 5, "disagree": 0, "too_close_to_tell": 2}, "on_each_pair's_order": {"agree": 19, "disagree": 0, "too_close_to_tell": 2}, "mean_difference": -0.0329, "mean_absolute_difference_as_percent_of_the_mean_size": 49.3, "mean_absolute_difference_in_changes_between_members_as_percent_of_their_mean_size": 39.5}, "RPBE against r²SCAN": {"on_each_member's_sign": {"agree": 5, "disagree": 0, "too_close_to_tell": 2}, "on_each_pair's_order": {"agree": 18, "disagree": 0, "too_close_to_tell": 3}, "mean_difference": 0.00286, "mean_absolute_difference_as_percent_of_the_mean_size": 11.3, "mean_absolute_difference_in_changes_between_members_as_percent_of_their_mean_size": 10.2}}}, {"quantity": "activation energy of that mover's dilute flux in the easiest direction less the perfect crystal's, in eV (with the segregation energy counted)", "methods_and_checks": ["r²SCAN forms and saddles in the DFT code, from a learned potential's search, with the other methods as single points on those structures, scaled to their own lattices. They're at 0 K, with one defect in a small periodic cell. Each activation energy counts from the lowest state in its own cell, so a boundary that binds the mover can have a higher one than the crystal and still carry more. H, B, C, N and O were made to travel only as interstitials. This sort missed its lab check, of activation energies in metals. Differences between guests in one metal were off by 0.41 eV, or 148% of their measured size. Differences between metals' self-diffusion were off by 0.50 eV, or 54% of their measured size. Most guests' measurements are of the triple product, which includes segregation, and were compared with the route's top over the guest in the perfect crystal. The median of three of our higher-energy boundaries stood for a polycrystal. Each was taken in its easiest direction, though a real polycrystal needs the harder ones too."], "members": [{"member": "Al (fcc)", "r²SCAN": -0.31, "PBEsol": -0.21, "RPBE": -0.21}, {"member": "Cu (fcc)", "r²SCAN": -0.32, "PBEsol": -0.4, "RPBE": -0.26}, {"member": "Mo (bcc)", "r²SCAN": -0.8, "PBEsol": -0.79, "RPBE": -0.75}, {"member": "Rh (fcc)", "r²SCAN": -0.5, "PBEsol": -0.56, "RPBE": -0.46}, {"member": "W (bcc)", "r²SCAN": -1.03, "PBEsol": -1.03, "RPBE": -0.97}, {"member": "Ir (fcc)", "r²SCAN": -0.84, "PBEsol": -0.89, "RPBE": -0.78}, {"member": "Au (fcc)", "r²SCAN": -0.32, "PBEsol": -0.29, "RPBE": -0.27}], "agreement": {"margin": 0.05, "all methods": {"on_each_member's_sign": {"agree": 7, "disagree": 0}, "on_each_pair's_order": {"agree": 17, "disagree": 0, "too_close_to_tell": 4}}, "PBEsol against r²SCAN": {"on_each_member's_sign": {"agree": 7, "disagree": 0}, "on_each_pair's_order": {"agree": 17, "disagree": 0, "too_close_to_tell": 4}, "mean_difference": -0.00714, "mean_absolute_difference_as_percent_of_the_mean_size": 8.0, "mean_absolute_difference_in_changes_between_members_as_percent_of_their_mean_size": 21.2}, "RPBE against r²SCAN": {"on_each_member's_sign": {"agree": 7, "disagree": 0}, "on_each_pair's_order": {"agree": 17, "disagree": 0, "too_close_to_tell": 4}, "mean_difference": 0.06, "mean_absolute_difference_as_percent_of_the_mean_size": 10.2, "mean_absolute_difference_in_changes_between_members_as_percent_of_their_mean_size": 5.7}}}]}